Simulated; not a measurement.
{"formula": "WRh4Pt4", "space_group": "I4/mmm", "property": "plasma frequency and Fermi velocity", "method": {"name": "r²SCAN", "program": "The DFT code and BoltzTraP2 26.3.1", "known_error": "In our tests on 28 metals, its plasma frequencies missed the measured ones by 13% in the median and were mostly too high, most of all in the magnets Fe and FeSn, at 1.7 and 2.6 times the measured."}, "notes": ["BoltzTraP2 interpolated the bands from 2418 irreducible k-points. The sums over the Fermi surface are at 300 K, without spin–orbit coupling. The plasma frequency is Drude's, unscreened. All electrons are taken to have one mean free path λ, which isn't calculated. Correlations that make electrons heavier are left out."], "values": {"plasma_frequency_eV": 5.57, "rms_fermi_velocity_1e5_m_per_s": 4.33, "resistivity_times_mean_free_path_1e-16_ohm_m2": 7.43, "lowest_plasma_frequency_eV": 5.45, "highest_plasma_frequency_eV": 5.8, "resistivity_times_mean_free_path_along_best_axis_1e-16_ohm_m2": 6.67, "resistivity_times_mean_free_path_along_worst_axis_1e-16_ohm_m2": 7.89}, "structure": {"cell": {"a": 8.197, "c": 3.898}, "sites": [["W", "2a", 0, 0, 0], ["Rh", "8i", 0.3311, 0, 0], ["Pt", "8h", 0.3363, 0.3363, 0]], "relaxed_in": "r²SCAN", "starting_structure": "a guess, made by putting other elements into another crystal's structure, and relaxing or resizing it with learned potentials"}, "ground_state": {"method": "r²SCAN", "program": "dft", "energy_above_hull_meV_per_atom": 5, "magnetic_order": "none"}, "notes_on_the_results": {"notes": ["The plasma frequency is 5.45 eV in the ab plane and 5.80 along c, with a root mean square of 5.57. On their own k-mesh, these sums have 0.92 states per eV and atom at the Fermi level.", "The resistivity times λ is 7.89 × 10⁻¹⁶ Ω m² in the ab plane and 6.67 along c, with a harmonic mean of 7.43."]}, "run_times": {"this_property": ["r²SCAN single point with band energies, 2 runs (9 atoms, 320 k-points): 19 s (bands at 78 k-points) and 24 s (bands at 159 k-points) on 4 vCPUs (AMD EPYC).", "r²SCAN single point with band energies, 9 runs (9 atoms, 320 k-points): from 9 s (bands at 320 k-points) to 24 s (bands at 997 k-points) on 16 vCPUs (AMD EPYC), summing to 2.4 min.", "BoltzTraP2, band interpolation and Boltzmann transport, 5 runs (9 atoms, 8 bands): from 7 s (78 irreducible k-points) to 68 s (2,418 irreducible k-points) on 4 vCPUs (AMD EPYC), summing to 1.8 min.", "Together these used 49 vCPU-minutes."]}}